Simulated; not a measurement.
{"formula": "Fr2ZrI6", "space_group": "Fm-3m", "property": "effective masses", "method": {"name": "r²SCAN+rVV10 without spin–orbit coupling or phonons, as the bare bands' conductivity masses, averaged over each edge's carriers at 300 K", "program": "The DFT code and BoltzTraP2 26.3.1", "known_error": "In our tests against HSE06 with spin–orbit coupling, r²SCAN's mean masses were 8% off for the electrons of 12 semiconductors and 13% off for the holes of nine, which were mostly too light."}, "notes": ["The distance to the next band is the least at one k-point, among the states within 0.1 eV of the edge.", "Spin–orbit coupling on its heavy atoms can change the masses markedly.", "Spin–orbit coupling splits a degenerate valence top, and in our tests on nine cubic crystals made the holes' density-of-states mass 1.8 times lighter.", "The remaining notes are on the crystal's structure and ground state.", "Nearly all the compounds of Fr from which the hull is built are copies of like elements' compounds, so a missing competing phase is likelier than usual.", "The gap of a halide in r²SCAN+rVV10 is typically 25 to 35% too narrow, by our tests.", "With spin–orbit coupling a gap in r²SCAN+rVV10 is usually too narrow, so it needn't be nearer the real one than the gap without."], "structure": {"cell": {"a": 11.673}, "sites": [["Fr", "8c", 0.25, 0.25, 0.25], ["Zr", "4a", 0, 0, 0], ["I", "24e", 0.2457, 0, 0]], "relaxed_in": "r²SCAN+rVV10", "starting_structure": "a guess, made by putting other elements into another crystal's structure, with its cell estimated from like compounds, by learned potentials and a fit to DFT's volumes"}, "values": {"electron_mass_mₑ": 1.4, "electron_density_of_states_mass_mₑ": 4.3, "effective_density_of_conduction_states_at_300_K_per_cm3": 2.3e+20, "conduction_bottom_at": "X", "distance_to_the_next_conduction_band_eV": 0.0, "hole_mass_mₑ": 1.2, "hole_density_of_states_mass_mₑ": 4.7, "effective_density_of_valence_states_at_300_K_per_cm3": 2.6e+20, "valence_top_at": "Γ", "distance_to_the_next_valence_band_eV": 0.0}, "ground_state": {"method": "r²SCAN+rVV10", "program": "dft", "energy_above_hull_meV_per_atom": 0, "magnetic_order": "none"}, "notes_on_the_results": {"notes": ["Three bands meet at the valence top, to within 5 meV."]}, "run_times": {"this_property": ["r²SCAN+rVV10 single point with band energies, 3 runs (9 atoms, 3×3×3 k-mesh): from 37 s (bands at 1 k-point) to 55 s (bands at 41 k-points) on 4 vCPUs (Intel Xeon), summing to 2.2 min.", "r²SCAN+rVV10 single point with band energies, 4 runs (9 atoms, 3×3×3 k-mesh): from 23 s (bands at 165 k-points) to 97 s (bands at 320 k-points) on 16 vCPUs, summing to 3.3 min.", "BoltzTraP2, band interpolation and Boltzmann transport (9 atoms, 9 bands, 253 irreducible k-points): 7 s on 4 vCPUs (AMD EPYC).", "Together these used 62 vCPU-minutes."]}}